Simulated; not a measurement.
{"formula": "Ba2CaPt7Al2", "space_group": "R-3m", "property": "orbital make-up of the electronic states", "method": {"name": "r²SCAN, with Löwdin's projections of the states", "program": "our DFT code", "known_error": "In our tests on 61 crystals, our DFT code and VASP agreed within 0.05 eV on a centre and 1 point on a share nine times in ten, but another choice of orbitals often changes a share by 10 to 60% of itself, and typically moves a centre by 0.1 eV, or by 0.3 for an early metal's d and 0.7 for a metal's p."}, "notes": ["Our DFT code projects the states on free atoms' orbitals, made orthogonal by Löwdin's method, and our own script averages over energy, so counts and shares are approximate.", "A shell's centre is the mean energy of the middle 80% of its filled states, over all its element's atoms, and its marks are the means around their 10% and 90% points. Its count includes its share of the bonds, so a formally empty shell has one too.", "Energies are from the Fermi level, and states are counted down to −12 eV, or −17 for Ba 5p and Al 3p. A shell may have gaps between its marks, so its centre is a mean and needn't be a level. Weight in a distant band can pull a mark far out, and the centre too.", "Densities of states are of both spins, and are converged to about 5%, except beside narrow peaks and in dips. Those at the Fermi level are averaged over about 0.1 eV, so beside a steep edge they take in its tail.", "The rest of the states lies in shells that aren't named, such as most elements' outer s, or in no orbital, as between the atoms. Most metals' empty p shells aren't projected on, so their neighbours' counts and shares take in part of that weight.", "The empty d shells of Ba and Ca are projected on for the shares, and not for the counts.", "The d shells of Ba and Ca are wide enough to take in part of the neighbours' states, so their weight at the Fermi level can be too high.", "These states are calculated without spin–orbit coupling, which would split Ba 5p and Pt 5d."], "structure": {"cell": {"a": 5.635, "c": 25.797}, "sites": [["Ba", "6c", 0, 0, 0.1404], ["Ca", "3a", 0, 0, 0], ["Pt", "3b", 0, 0, 0.5], ["Pt", "18h", 0.1646, 0.8354, 0.4064], ["Al", "6c", 0, 0, 0.3321]], "relaxed_in": "r²SCAN", "starting_structure": "a guess, made by putting other elements into another crystal's structure, and relaxing or resizing it with learned potentials"}, "values": {"filled_shells": {"Ba 5p": {"electrons_per_atom": 6.0, "centre_eV": -13.41, "lower_mark_eV": -14.0, "upper_mark_eV": -12.1}, "Pt 5d": {"electrons_per_atom": 9.2, "centre_eV": -3.24, "lower_mark_eV": -5.2, "upper_mark_eV": -1.6}, "Al 3p": {"electrons_per_atom": 2.3, "centre_eV": -4.28, "lower_mark_eV": -7.2, "upper_mark_eV": -0.7}}, "states_at_the_fermi_level_per_eV_per_atom": 0.32, "mean_states_per_eV_per_atom_in_ranges_from_the_fermi_level": {"−1.5 to 0 eV": 0.42, "−0.3 to 0 eV": 0.44, "0 to 0.3 eV": 0.3, "0 to 1.5 eV": 0.37}, "shares_at_the_fermi_level_percent": {"Pt 5d": 42, "Al 3p": 15, "Ba 5d": 14, "Ca 3d": 3, "the rest": 25}, "states_at_the_fermi_level_per_eV_per_atom_of_its_element": {"Ba 5d": 0.28, "Ca 3d": 0.12, "Pt 5d": 0.24, "Al 3p": 0.3}}, "ground_state": {"method": "r²SCAN", "program": "our DFT code", "energy_above_hull_meV_per_atom": 5, "magnetic_order": "none"}, "notes_on_the_results": {"notes": ["Within 1.5 eV of the Fermi level the density of states, per eV and atom and averaged over about 0.1 eV, is highest (0.57) at the lower end of that range. Within 1.5 eV of the Fermi level it is lowest (0.29) at +0.30 eV."]}, "run_times": {"this_property": ["Our DFT code, r²SCAN single point with density of states, 2 runs (12 atoms, 8×8×8 k-mesh, 14×14×14 k-mesh for the density of states): 42 to 47 s each on 16 vCPUs (AMD EPYC).", "Of these, the runs added for the analysis of the shells (methods run: r²SCAN) used 13 vCPU-minutes.", "Of these, the runs added for the analysis of the Fermi level (methods run: r²SCAN) used 11 vCPU-minutes.", "A calculation may also rest on runs that weren't added for it."]}}